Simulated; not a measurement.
{"film": "amorphous In–W–Zn oxide (In:W:Zn = 3:1:2)", "defect": "an oxygen vacancy", "series": "Oxygen vacancies in amorphous In–W–Zn oxide (In:W:Zn = 3:1:2), from site to site", "method": "Plane-wave PAW DFT in our DFT code, at the one k-point (¼, ¼, ¼) and at the film's own fixed lattice. r²SCAN found the structures, with the middle of a smooth cutoff at 330 eV in the searches and then at 540 eV. HSE06, DD-PBE0 and HISS are single points at those structures, at 510 eV. DD-PBE0 has 1/ε∞ = 0.254 of exact exchange, by the film's calculated ε∞, and HISS is a double range-separated hybrid. An even number of electrons was relaxed without spin, and then tested for a lower magnetic state in r²SCAN, but in the hybrids' single points only at saddles with a narrow gap, and where W has about a fifth or more of r²SCAN's highest filled level. \"HSE06, relaxed\" is no single point, but has each structure converged again in HSE06. At each charge DFT relaxed starting structures about the site, and for a full shell that stayed there a learned potential proposed more. The lowest form at the site was taken, which needn't be the lowest in the cell. Where hops were searched, it then settled, step by step, into any lower minimum that it reaches with its electrons kept, either over less than 0.2 eV or, if that minimum is no hop away, by a way no higher than its lowest hop. Values are for the settled form unless they say otherwise. No search was made for single electrons on one or two W ions, which r²SCAN may not hold. A vacancy lies at that O site of the perfect film which is left over when all O are matched to those by the least movement, so it can move while trapped electrons stay on some of the same metals. An ionised one often settles at another site, and its main level then includes that move. Annealing, which wasn't done, would let an ionised one find lower sites and the glass close up further about it, and so raise its levels. Where no other start held two electrons, some moved metals or an O by 1 to 3 Å to make room for them, and how fast such a form arises is unknown. A hop moves an O or H by over 1.5 Å to another site, or changes what an H is bonded to. It keeps any trapped electrons at every minimum and saddle on its way, and in r²SCAN has a barrier back of at least 0.15 eV. Its barrier is r²SCAN's highest saddle over the start, with no zero-point energy or correction for images. Where it has several, those within 0.1 eV of that one were tested too, and some lower ones, as where its prefactor is large. Its rate adds the waiting time over any of them that lengthens the wait by a quarter or more in some method. An untested one may still be the slowest. A rate is along that one way, and counts no time in any minimum but the start. A hop's end may fall further. A single hop may be undone, so these aren't the activation energies of diffusion. Climbing-image nudged elastic bands (NEBs) ran towards the likeliest neighbouring minima. A saddle was sought at each hump, and any that converged was relaxed down both sides, until saddles, or NEBs with no hump, joined the two ends, or a few rounds had run. The lowest hops found are given, with each sort of end in turn. Rates are from harmonic transition-state theory with quantum modes and no thermal expansion, times Skodje and Truhlar's tunnelling factor for a parabolic barrier. A prefactor is one saddle's rate divided by exp(−barrier/kT), so it includes the zero-point energy, which the barrier leaves out. Every method's rate has r²SCAN's prefactor, in which any other mode within 15 cm⁻¹ of zero counts as 15. The modes are the whole cell's, at the lower cutoff. Structures and charges are r²SCAN's. A metal counts as bonded to O and to H within 2.65 and 2.45 Å for In, 2.55 and 2.25 Å for W and 2.5 and 2.25 Å for Zn. A bond to O is broken or made if it passes that by 0.15 Å on both sides. Coordinates are in Å from the O, the vacant site, the H or the middle of two H.", "film's_making": "The film is modelled by 6 cubic and periodic cells of 155 atoms, with no surface and no hydrogen of their own. They're fully oxidised (In at +3, W at +6, Zn at +2), so no cation dopes them, and they have no carriers. A learned potential cooled each from a melt, at 30 K/ps from 1,900 to 700 K, at no pressure. Its cations began mixed at random, and cells so small can't show whether they would separate. r²SCAN relaxed the cells to zero pressure, though a cube keeps a shear stress, mostly of 1 to 2 GPa, and aged them: it put a vacancy (neutral, and +2) or a proton at each O, or a hydride beside each metal atom, relaxed, undid that and relaxed again, and kept forms that were over 0.04 eV lower with no O–O or metal–metal bond. A wider search can still find lower ones. A sputtered or ALD film isn't made so, and its structure may differ.", "known_errors": "A random sample of defects was repeated, across some tens of amorphous oxides of In or Sn with various other cations. At the same structures, 55 r²SCAN barriers differed in VASP by 0.04 eV (root mean square; 5% of their mean). Against the RPA at the same structures, 227 barriers differed by 14% of their mean in r²SCAN, 8% in HSE06, 7% in DD-PBE0 and 18% in HISS (root mean squares). On average r²SCAN's were 7% lower, and HISS's 7% higher. The following tests are of the same methods in amorphous In–Ga–Zn oxides, and not in this film. At 34 sites r²SCAN's search was repeated with twice the effort and another seed. Of their 50 lowest barriers, 37 stayed within 0.05 eV. The rest moved by a median of 24%, and three several-fold, mostly as the defect began in another form. At the full cutoff and with opposite finite differences, 12 hops' r²SCAN prefactors moved by 0.08 of a decade (root mean square; 20%), but the harmonic approximation itself wasn't tested. Converged again in cells eight times as large, in r²SCAN at the lower cutoff, 61 barriers moved by 0.10 eV (root mean square; 12% of their mean), and most where the defect rearranges the film widely. Nine more had saddles whose filled level lay over r²SCAN's conduction edge or within 0.3 eV of it, and at least four of those ionised. Even with their electrons kept at the defect, the nine fell by 25% on average (17% in HSE06 at those structures), and two by over 75%. ", "lab_check": "Nothing that this method gives for defects in this film has been checked against measurements. Against six measured amorphous oxides with Sn or Mg, HSE06's gaps were on average 31% too narrow, and HISS's and DD-PBE0's 12 and 15% off (root mean squares). What follows is of the same method in oxides of In, Ga and Zn alone. We found no measured barrier or rate that is known to be this defect's, so these values are unchecked. Models of films' anneals and transistors' drift that were built on like calculations have missed their tests against measurements.", "cell": {"atoms": "In30 W10 Zn20 O95", "side_Å": 12.56, "film's_density_g/cm³": 6.67}, "site": "cell 5, site 78 (In2W), an O that was chosen at random, apart from its cell's others, but its defect then led to a lower form of the cell, in which it needn't be a typical one", "charges": [{"charge": "+2", "start": {"vacant_O_site_in_the_perfect_film,_which_isn't_the_chosen_one": {"its_metals_(and_how_many_O_each_has)": "W at 1.94 Å (6 O), Zn at 1.97 Å (5 O), In at 2.18 Å (6 O)", "Bader_charge_e": -1.23, "electron's_potential_energy_over_the_mean_at_O_eV": 0.33}}, "search": "13 relaxations at neighbouring places, 23 NEBs and 26 saddles", "hops": [{"hop": "the vacancy moves", "saddles_on_the_way": 3, "film's_change": {"furthest_move": "O by 2.01 Å", "move_over_0.5_Å": "7 O, 2 Zn and 1 In", "bonds_broken": "4 In–O and 4 Zn–O", "bonds_made": "4 In–O and 3 Zn–O"}, "saddle": {"its_unstable_mode_moves_most": "O", "moving_O's_metals": "W at 1.76 Å (5 O), In at 2.07 Å (5 O)", "atoms_within_3.5_Å_of_the_moving_O_xyz": "O 0.00 0.00 0.00; W 1.15 -0.19 1.32; In -1.46 0.28 -1.45; O 1.17 -1.96 1.48; O 0.94 2.26 1.24; O -2.26 -1.42 -0.70; O -0.72 2.17 -1.70; O 2.78 0.17 0.70; Zn -0.47 2.95 0.08; O 0.60 0.30 2.96; Zn -2.13 -1.05 2.12; O -0.53 -0.63 -3.18; Zn -1.38 -3.08 -0.20", "imaginary_wavenumber_cm⁻¹": 105}, "end": {"metals_about_the_emptied_site": "In2W"}, "end_over_the_start_eV": {"r²SCAN": 0.74, "HSE06": 0.76, "DD-PBE0": 0.76, "HISS": 0.84, "HSE06, relaxed": 0.77}, "barrier_eV": {"r²SCAN": 0.98, "HSE06": 1.01, "DD-PBE0": 1.0, "HISS": 1.04, "HSE06, relaxed": 1.0}, "barrier's_range_across_methods": {"eV": 0.06, "percent_of_their_mean": 6}, "repeats": [{"method": "Exact exchange with RPA correlation in our DFT code, on r²SCAN's orbitals, with a screening cutoff of 200 eV and at the same k-point and structures. The program warns of so coarse a mesh, but in one InGaZnO₄ cell a 2×2×2 one moved a level and two barriers by under 0.01 eV (about 1% of a barrier).", "barrier_eV": 1.03}], "zero-point_change_eV": -0.01, "rates": {"100 °C": {"prefactor_THz": 22.0, "log10_of_the_rate_per_second": {"r²SCAN": 0.2, "HSE06": -0.3, "DD-PBE0": -0.2, "HISS": -0.7, "HSE06, relaxed": -0.1}, "range_in_decades": 0.8}, "250 °C": {"prefactor_THz": 25.0, "log10_of_the_rate_per_second": {"r²SCAN": 4.0, "HSE06": 3.7, "DD-PBE0": 3.7, "HISS": 3.4, "HSE06, relaxed": 3.8}, "range_in_decades": 0.6}, "400 °C": {"prefactor_THz": 26.0, "log10_of_the_rate_per_second": {"r²SCAN": 6.1, "HSE06": 5.9, "DD-PBE0": 5.9, "HISS": 5.7, "HSE06, relaxed": 6.0}, "range_in_decades": 0.4}}}, {"hop": "the vacancy moves", "saddles_on_the_way": 3, "film's_change": {"furthest_move": "O by 2.24 Å", "move_over_0.5_Å": "12 O, 3 In, 2 Zn and 1 W", "bonds_broken": "7 In–O, 2 W–O and 4 Zn–O", "bonds_made": "6 In–O and 3 Zn–O"}, "saddle": {"its_unstable_mode_moves_most": "O", "moving_O's_metals": "W at 1.75 Å (5 O)", "atoms_within_3.5_Å_of_the_moving_O_xyz": "O 0.00 0.00 0.00; W 0.24 1.41 -1.02; O -1.62 1.80 -1.11; O 1.89 1.85 -0.46; O -2.18 -1.62 -0.44; O 2.43 -1.06 0.81; Zn -2.77 0.29 -0.27; O -0.36 -1.24 2.52; O 0.31 0.97 -2.77; W 2.02 -2.10 -0.69; In -1.08 -2.62 1.01; O 2.17 -0.81 -1.93; In -0.91 0.73 2.79; O -2.84 0.34 1.84; O 1.30 1.10 3.00; O 1.09 -3.20 0.73; In 1.74 -0.97 2.87", "imaginary_wavenumber_cm⁻¹": 97}, "end": {"metals_about_the_emptied_site": "W2"}, "end_over_the_start_eV": {"r²SCAN": 0.64, "HSE06": 0.64, "DD-PBE0": 0.64, "HISS": 0.72, "HSE06, relaxed": 0.63}, "barrier_eV": {"r²SCAN": 1.14, "HSE06": 1.17, "DD-PBE0": 1.18, "HISS": 1.31, "HSE06, relaxed": 1.17}, "barrier's_range_across_methods": {"eV": 0.17, "percent_of_their_mean": 15}, "zero-point_change_eV": -0.06, "rates": {"100 °C": {"prefactor_THz": 320.0, "log10_of_the_rate_per_second": {"r²SCAN": -0.8, "HSE06": -1.3, "DD-PBE0": -1.4, "HISS": -3.2, "HSE06, relaxed": -1.3}, "range_in_decades": 2.4}, "250 °C": {"prefactor_THz": 290.0, "log10_of_the_rate_per_second": {"r²SCAN": 3.5, "HSE06": 3.2, "DD-PBE0": 3.1, "HISS": 1.8, "HSE06, relaxed": 3.2}, "range_in_decades": 1.7}, "400 °C": {"prefactor_THz": 270.0, "log10_of_the_rate_per_second": {"r²SCAN": 5.9, "HSE06": 5.7, "DD-PBE0": 5.6, "HISS": 4.6, "HSE06, relaxed": 5.7}, "range_in_decades": 1.3}}}, {"hop": "the vacancy moves", "saddles_on_the_way": 3, "film's_change": {"furthest_move": "O by 1.88 Å", "move_over_0.5_Å": "8 O, 1 In and 3 Zn", "bonds_broken": "6 In–O and 3 Zn–O", "bonds_made": "3 In–O, 1 W–O and 4 Zn–O"}, "saddle": {"its_unstable_mode_moves_most": "O", "moving_O's_metals": "Zn at 1.98 Å (6 O), In at 2.01 Å (5 O), W at 2.23 Å (6 O), Zn at 2.48 Å (5 O)", "atoms_within_3.5_Å_of_the_moving_O_xyz": "O 0.00 0.00 0.00; Zn -0.96 -0.29 1.71; In 0.01 0.90 -1.80; W 2.02 0.52 0.77; Zn 0.55 -2.41 -0.20; O 2.20 0.70 -1.07; O 2.07 -1.29 1.03; O 1.03 0.94 2.30; O -0.40 -2.30 1.41; O -2.02 1.55 1.70; O -2.78 -1.24 1.37; O 1.81 2.83 0.71", "imaginary_wavenumber_cm⁻¹": 78}, "end": {"metals_about_the_emptied_site": "In2Zn"}, "end_over_the_start_eV": {"r²SCAN": 0.79, "HSE06": 0.82, "DD-PBE0": 0.82, "HISS": 0.82, "HSE06, relaxed": 0.81}, "barrier_eV": {"r²SCAN": 1.16, "HSE06": 1.2, "DD-PBE0": 1.21, "HISS": 1.25, "HSE06, relaxed": 1.2}, "barrier's_range_across_methods": {"eV": 0.09, "percent_of_their_mean": 7}, "zero-point_change_eV": -0.05, "rates": {"100 °C": {"prefactor_THz": 57.0, "log10_of_the_rate_per_second": {"r²SCAN": -1.9, "HSE06": -2.5, "DD-PBE0": -2.5, "HISS": -3.1, "HSE06, relaxed": -2.5}, "range_in_decades": 1.2}, "250 °C": {"prefactor_THz": 48.0, "log10_of_the_rate_per_second": {"r²SCAN": 2.5, "HSE06": 2.1, "DD-PBE0": 2.1, "HISS": 1.7, "HSE06, relaxed": 2.1}, "range_in_decades": 0.9}, "400 °C": {"prefactor_THz": 44.0, "log10_of_the_rate_per_second": {"r²SCAN": 5.0, "HSE06": 4.6, "DD-PBE0": 4.6, "HISS": 4.3, "HSE06, relaxed": 4.6}, "range_in_decades": 0.7}}}]}, {"charge": "0", "start": {"vacant_O_site_in_the_perfect_film": {"its_metals_(and_how_many_O_each_has)": "W at 1.80 Å (5 O), In at 2.35 Å (6 O), In at 2.47 Å (6 O)", "Bader_charge_e": -1.11, "electron's_potential_energy_over_the_mean_at_O_eV": -0.7}, "trapped_electrons": {"of_the_highest_filled_level": "W with 5 O has 35% (and gains 0.58 e), In with 5 O has 12% (and gains 0.27 e)", "closest_of_those_metals": "W–In at 2.99 Å, against 3.43 in the perfect film"}}, "search": "13 relaxations at neighbouring places, 24 NEBs and 30 saddles", "ionising": "It can give electrons to the conduction band. In r²SCAN the lowest such way found has its top 0.20 eV over the start. That is only an upper bound, and has no rate, since the band lies well over its true edge at this k-point. That way is lower than any hop that was found at this charge, so in r²SCAN it would probably ionise first.", "hops": [{"hop": "the vacancy moves", "saddles_on_the_way": 1, "film's_change": {"furthest_move": "O by 2.31 Å", "move_over_0.5_Å": "5 O, 1 In and 1 Zn", "bonds_broken": "3 In–O, 1 W–O and 1 Zn–O", "bonds_made": "3 In–O and 1 Zn–O"}, "saddle": {"its_unstable_mode_moves_most": "O", "moving_O's_metals": "W at 2.05 Å (5 O), In at 2.10 Å (5 O), In at 2.22 Å (6 O)", "atoms_within_3.5_Å_of_the_moving_O_xyz": "O 0.00 0.00 0.00; W -1.37 -1.51 -0.24; In 0.79 0.84 -1.75; In 0.81 -0.67 1.96; O -0.35 -2.35 1.06; O -2.57 -0.31 0.43; In -1.01 2.56 0.51; O -0.73 2.37 -1.57; O -0.92 0.19 2.88; O 2.76 0.71 -1.07; O 2.25 0.86 2.19; Zn 3.27 -0.17 0.50; O -2.48 -0.88 -2.08; O 2.65 -1.74 1.42"}, "end": {"trapped_electrons": {"of_the_highest_filled_level": "In with 4 O has 30% (and gains 0.87 e), In with 5 O has 5% (and gains 0.14 e)", "closest_of_those_metals": "In–In at 3.11 Å, against 3.25 in the perfect film"}, "metals_about_the_emptied_site": "In3"}, "end_over_the_start_eV": {"r²SCAN": -0.82, "HSE06": -0.79, "DD-PBE0": -0.78, "HISS": -0.55, "HSE06, relaxed": -0.79}, "barrier_eV": {"r²SCAN": 0.26, "HSE06": 0.35, "DD-PBE0": 0.39, "HISS": 0.46, "HSE06, relaxed": 0.35}, "barrier's_range_across_methods": {"eV": 0.21, "percent_of_their_mean": 57}, "notes": ["At the saddle, in r²SCAN, HSE06 and relaxed HSE06, the highest filled level lies over the conduction edge or within 0.3 eV of it, so in a larger cell the band may take its electrons.", "At the saddle, in r²SCAN, HSE06, DD-PBE0, HISS and relaxed HSE06, two electrons are unpaired, though the structure was found without spin.", "It has no rates, as the start or the saddle has another imaginary mode, or the saddle none."]}, {"hop": "the vacancy moves", "saddles_on_the_way": 2, "film's_change": {"furthest_move": "O by 2.30 Å", "move_over_0.5_Å": "2 O", "bonds_broken": "1 In–O and 1 W–O", "bonds_made": "3 In–O"}, "saddle": {"its_unstable_mode_moves_most": "O", "moving_O's_metals": "W at 1.83 Å (4 O), In at 2.28 Å (5 O), In at 2.36 Å (6 O)", "atoms_within_3.5_Å_of_the_moving_O_xyz": "O 0.00 0.00 0.00; W -0.80 0.95 1.35; In -1.88 -1.01 -0.81; In 1.09 0.47 -2.04; O -1.90 1.70 -0.13; O 1.68 -1.44 -1.58; O -1.08 0.22 -2.51; O 0.13 0.28 2.80; O 0.74 2.47 -1.56; O -0.78 -2.49 -1.87; O 3.31 -0.05 0.60", "imaginary_wavenumber_cm⁻¹": 115}, "end": {"trapped_electrons": {"of_the_highest_filled_level": "In with 4 O has 23% (and gains 0.68 e), W with 5 O has 19% (and gains 0.42 e)", "closest_of_those_metals": "In–W at 2.93 Å, against 3.22 in the perfect film"}, "metals_about_the_emptied_site": "InW"}, "end_over_the_start_eV": {"r²SCAN": -0.34, "HSE06": -0.29, "DD-PBE0": -0.29, "HISS": -0.21, "HSE06, relaxed": -0.29}, "barrier_eV": {"r²SCAN": 0.5, "HSE06": 0.51, "DD-PBE0": 0.5, "HISS": 0.52, "HSE06, relaxed": 0.52}, "barrier's_range_across_methods": {"eV": 0.02, "percent_of_their_mean": 5}, "repeats": [{"method": "Exact exchange with RPA correlation in our DFT code, on r²SCAN's orbitals, with a screening cutoff of 200 eV and at the same k-point and structures. The program warns of so coarse a mesh, but in one InGaZnO₄ cell a 2×2×2 one moved a level and two barriers by under 0.01 eV (about 1% of a barrier).", "barrier_eV": 0.34}], "zero-point_change_eV": -0.03, "rates": {"100 °C": {"prefactor_THz": 15.0, "log10_of_the_rate_per_second": {"r²SCAN": 6.4, "HSE06": 6.2, "DD-PBE0": 6.4, "HISS": 6.1, "HSE06, relaxed": 6.2}, "range_in_decades": 0.3}, "250 °C": {"prefactor_THz": 14.0, "log10_of_the_rate_per_second": {"r²SCAN": 8.3, "HSE06": 8.2, "DD-PBE0": 8.3, "HISS": 8.1, "HSE06, relaxed": 8.2}, "range_in_decades": 0.2}, "400 °C": {"prefactor_THz": 14.0, "log10_of_the_rate_per_second": {"r²SCAN": 9.4, "HSE06": 9.3, "DD-PBE0": 9.4, "HISS": 9.2, "HSE06, relaxed": 9.3}, "range_in_decades": 0.2}}}, {"hop": "the vacancy moves", "saddles_on_the_way": 2, "film's_change": {"furthest_move": "O by 2.52 Å", "move_over_0.5_Å": "5 O, 1 In and 1 Zn", "bonds_broken": "1 In–O, 1 W–O and 2 Zn–O", "bonds_made": "1 In–O, 1 W–O and 1 Zn–O"}, "saddle": {"its_unstable_mode_moves_most": "O", "moving_O's_metals": "W at 2.10 Å (5 O), In at 2.13 Å (5 O), In at 2.15 Å (5 O)", "atoms_within_3.5_Å_of_the_moving_O_xyz": "O 0.00 0.00 0.00; W -1.02 -0.67 1.71; In 0.55 -1.25 -1.64; In 0.94 1.61 1.08; O -2.57 -0.36 0.35; In -2.15 0.42 -1.62; O -1.05 -2.36 1.02; O -1.63 -1.63 -1.98; O -0.72 3.01 0.82; O 2.92 -0.97 -1.49; O -2.11 0.50 2.67; O 1.09 -3.14 -1.08", "imaginary_wavenumber_cm⁻¹": 184}, "end": {"trapped_electrons": {"of_the_highest_filled_level": "In with 3 O has 35% (and gains 0.96 e), In with 5 O has 5% (and gains 0.13 e)", "closest_of_those_metals": "In–In at 3.03 Å, against 3.18 in the perfect film"}, "metals_about_the_emptied_site": "In3Zn"}, "end_over_the_start_eV": {"r²SCAN": -0.7, "HSE06": -0.65, "DD-PBE0": -0.64, "HISS": -0.4, "HSE06, relaxed": -0.65}, "barrier_eV": {"r²SCAN": 1.02, "HSE06": 1.19, "DD-PBE0": 1.22, "HISS": 1.59, "HSE06, relaxed": 1.2}, "barrier's_range_across_methods": {"eV": 0.57, "percent_of_their_mean": 46}, "zero-point_change_eV": -0.08, "rates": {"100 °C": {"prefactor_THz": 940.0, "log10_of_the_rate_per_second": {"r²SCAN": 1.2, "HSE06": -1.1, "DD-PBE0": -1.6, "HISS": -6.5, "HSE06, relaxed": -1.2}, "range_in_decades": 7.7}, "250 °C": {"prefactor_THz": 680.0, "log10_of_the_rate_per_second": {"r²SCAN": 5.0, "HSE06": 3.4, "DD-PBE0": 3.0, "HISS": -0.5, "HSE06, relaxed": 3.3}, "range_in_decades": 5.5}, "400 °C": {"prefactor_THz": 590.0, "log10_of_the_rate_per_second": {"r²SCAN": 7.1, "HSE06": 5.9, "DD-PBE0": 5.6, "HISS": 2.9, "HSE06, relaxed": 5.8}, "range_in_decades": 4.2}}}], "notes": ["The search went on past any minimum in which its electrons stayed on the same two metals, or in the same lone pair of a Sn, Sb or Ge, and counted that as its own site."]}], "note_on_the_runs": "A run of rough relaxations has up to four, with the time of all and the steps of the longest.", "run_times": ["rough r²SCAN relaxations of a search, in our DFT code, 8 runs (154 atoms): 88 to 1,881 s each on 4 vCPUs (Intel Xeon).", "rough r²SCAN bands, with their saddles and descents, in our DFT code, 47 runs (154 atoms): 170 to 4,795 s each on 4 vCPUs (AMD EPYC, Intel Xeon).", "r²SCAN saddle search and single point, in our DFT code, 7 runs (154 atoms): 229 to 600 s each on 8 vCPUs (AMD EPYC, Intel Xeon).", "single points in HSE06, DD-PBE0, HISS, with the search for lower states, in our DFT code, 10 runs (154 atoms): 48 to 233 s each on one H100.", "HSE06 saddle search and single point, in our DFT code, 6 runs (154 atoms): 32 to 99 s each on one H100.", "r²SCAN relaxation and single point, in our DFT code, 6 runs (154 atoms): 283 to 805 s each on 8 vCPUs (AMD EPYC, Intel Xeon).", "HSE06 relaxation and single point, in our DFT code, 5 runs (154 atoms): 24 to 42 s each on one H100.", "the whole cell's rough r²SCAN force constants, by finite differences, in our DFT code, 8 runs (154 atoms): 158 to 258 s each on one H100.", "single points in HSE06, DD-PBE0, HISS, with the search for lower states, in our DFT code, 2 runs (154 atoms): 792 to 1,445 s each on 16 vCPUs (AMD EPYC, Intel Xeon).", "HSE06 relaxation and single point, in our DFT code (154 atoms): 559 s on 16 vCPUs (Intel Xeon).", "single point with r²SCAN, then the RPA, in our DFT code, 4 runs (154 atoms): 82 to 83 s each on one H100."]}